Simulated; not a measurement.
{"what": "One Ar atom of 50 eV hits bare Si(100), with buckled dimers (p(2×2)), along the normal, as an ion from a plasma would", "aimed_at": "a point 0.1 Å from the highest Si atom", "series": "Other records change one of the energy, the projectile, the angle, the aim and the surface.", "method": "Born–Oppenheimer dynamics on r²SCAN forces from plane-wave PAW DFT in VASP, at a cutoff of 400 eV, with the PAW files Si_GW, H_GW and Ar_GW, the Γ point, Gaussian smearing of 0.08 eV and no dipole correction. Our script moved the atoms by velocity Verlet, with a varying time step. The slab was relaxed in r²SCAN, to forces of 0.04 eV/Å, and starts at rest, with no thermal or zero-point motion. The Ar arrives as a neutral atom with 50 eV far from the surface, and stands for an ion that has been neutralised on its way in. The atoms at the slab's back are on weak springs, with friction and a mass of at least 16 daltons, so that they take up the shock as a deep solid would. Atoms over 6.1 Å to the side of the first contact have a weaker friction, which takes up what would have spread sideways, unless the projectile has touched them or they're off their sites. Spin-polarised states are tried as atoms come loose. They're also tried every 70 steps while a bond is broken. If a trial's state is lower, and the atom or group that gains the moment is loose, that gets the difference back as motion, having been pulled back by too high a state. Otherwise the difference is lost. Whatever comes clear of the slab is taken out of the cell, and its energy is corrected for the rest of its way by calculating it and the slab apart. The run ends 60 fs after the last atom had 1 eV or was on its way out, or at a limit of time or steps. It goes on for up to 510 fs after the hardest collision while a halogen, or a projectile heavier than He, is driven in and most of the energy is potential, since it may then rebound. This one first stopped at 406 fs, and was continued in case a displaced atom had been slow only at its turning point. If a bond has changed, an atom other than H is over 2 Å from its place, or the slab has gained or lost an atom, it's then relaxed with its back held, which is a sudden quench.", "surface": "The slab was cut from the bulk crystal, with 7 atomic layers and an H-capped back. The lowest 2 layers and their H are held. The p(2×2) buckling stands in for the real face's closely related c(4×2). For this impact it was repeated sideways, to 2 times the area and thickened by 2.7 Å of its crystal. The cell is Si₁₄₄H₃₂, over 236 Å², and 11.9 Å thick. Here only 64 atoms count as its back, and the rest are free.", "known_errors": "This is one trajectory, and no yield or mean. The first collision changes smoothly with the aim and the energy, but what leaves and what damage stays can change wholly with a shift of a few tenths of an Å, as a real surface's vibrations would bring. The surface is undamaged, where one under a plasma is soon disordered. The electrons stay in their ground state, so an ion's neutralisation energy and any heating of the electrons are left out. Along the part of its path that lies no more than 1 Å outside the slab, Lindhard and Scharff's formula puts the projectile's loss to them at 0.3 eV (under 1% of its energy), which is only a rough guide for so slow an atom. The usual cells' sizes and frictions were tested with the learned potential NEP89 and a ZBL repulsion, on 780 impacts of Ar at 25 to 75 eV on 13 surfaces, against cells of about 800 to 1,500 atoms, which for the amorphous ones were wider but no deeper. The projectile's fate was the same in 97%, and the energy that it kept differed by a mean 0.4% of the impact's. Where either cell lost an atom off its top, both lost as many in about 70%. The counts of broken bonds differed by 28% of their mean. This sort of impact hasn't been checked against measurements.", "depths": "Depths count down from the host's top, which is the highest atom of its own elements in the slab at rest, outside any loose molecule, and are negative above that. Bonds are judged by distance.", "first_atoms_near_the_line_of_flight_in_r²SCAN": [{"atom": "Si", "depth_Å": 0.01, "off_the_line_by_Å": 0.1, "bonded_to": "3 Si", "its_shortest_bond_Å": 2.32}, {"atom": "Si", "depth_Å": 1.45, "off_the_line_by_Å": 1.82, "bonded_to": "4 Si", "its_shortest_bond_Å": 2.33}, {"atom": "Si", "depth_Å": 1.45, "off_the_line_by_Å": 1.99, "bonded_to": "4 Si", "its_shortest_bond_Å": 2.33}, {"atom": "Si", "depth_Å": 4.31, "off_the_line_by_Å": 1.22, "bonded_to": "4 Si", "its_shortest_bond_Å": 2.33}], "outcome_in_r²SCAN": "The Ar is reflected, and keeps 1.15 eV (2.3% of its energy). Nothing else leaves within 529 fs. Once relaxed, atoms of the slab that have moved by over 1 Å: 4 Si (the deepest began 5.5 Å beneath the host's top), of which 2 took a like atom's place. The furthest move is 4.53 Å. Bonds between its remaining atoms that are broken: 11 Si–Si. New ones: 17 Si–Si (2.32 to 2.76 Å).", "the_trajectory_in_r²SCAN": {"fs": 529, "steps": 236, "the_projectile's_greatest_depth_Å": 0.54, "its_closest_approaches_Å": {"Si": 1.35}, "falls_to_a_lower_electronic_state": ["0.22 eV at 69 fs", "0.05 eV at 460 fs"], "what_came_clear": [{"what": "Ar", "through": "the top", "clear_after_fs": 346, "kinetic_energy_far_away_eV": 1.15, "degrees_from_the_normal": 22, "turned_by_degrees": 158, "cost_of_the_rest_of_its_way_when_taken_out_eV": 0.02}], "greatest_kinetic_energy_of_one_of_the_slab's_atoms_eV": {"Si": {"in_the_trajectory": 42.29, "from_a_head-on_collision_of_two_free_atoms": 48.48}}, "where_the_energy_is_at_the_end_eV": {"the_motion_of_all_that_left": 1.15, "the_motion_of_all_that_stayed": 4.48, "potential_energy": 13.86, "taken_up_by_friction": 30.15, "lost_in_changes_of_electronic_state": 0.27, "lost_by_the_total's_error": 0.08}, "some_steps": {"columns": ["fs", "the projectile's depth, Å", "its kinetic energy, eV", "its nearest atom, Å", "the slab's kinetic energy, eV", "the potential energy, eV"], "rows": [[0.8, -3.77, 49.99, "Si 3.78", 0.0, 0.02], [5.0, -3.12, 49.82, "Si 3.13", 0.0, 0.19], [9.2, -2.47, 48.91, "Si 2.49", 0.01, 1.11], [13.5, -1.82, 45.98, "Si 1.86", 0.16, 3.87], [18.1, -1.19, 25.03, "Si 1.37", 6.7, 18.43], [19.2, -1.08, 16.67, "Si 1.35", 13.54, 20.04], [33.1, -0.56, 1.27, "Si 2.68", 43.82, 4.93], [65.4, -0.04, 0.54, "Si 2.89", 34.11, 15.38], [148.3, 0.52, 0.35, "Si 3.14", 8.7, 24.97], [226.3, 0.09, 0.78, "Si 3.07", 7.05, 20.42], [283.3, -0.99, 1.15, "Si 3.34", 7.43, 17.65], [337.3, -2.17, 1.18, "Si 4.03", 5.76, 17.21], [379.3, null, null, null, 5.08, 16.62], [505.3, null, null, null, 4.8, 14.02]]}}, "the_hardest_collision": {"about": "The step with the greatest force on the projectile, before anything had left. Its potential energy counts from the slab at rest and the projectile far away, and is a single point in each method on r²SCAN's structures. ", "fs": 19.2, "depth_Å": -1.08, "nearest_atom": "Si", "distance_Å": 1.35, "r²SCAN_force_eV_per_Å": 80.7, "the_projectile's_kinetic_energy_eV": 16.67, "potential_energy_eV": {"r²SCAN": 20.04, "r²SCAN+rVV10": 19.91, "PBEsol": 19.45, "RPBE": 20.61}, "the_methods'_spread": "1.16 eV, which is 2% of the impact's energy"}, "afterwards": {"about": "The slab was relaxed in r²SCAN to forces of 0.05 eV/Å, which can leave a few tenths of an eV of strain. The lasting energy is that of this slab, and of each atom or group that was taken out, relaxed and at rest, over the untouched slab's and the free projectile's. The other methods' are single points on r²SCAN's structures. One k-point couples the damage to its periodic images, so each method's value includes +1.23 eV, by which a shifted 2×2 mesh changes r²SCAN's on the same structures.", "lasting_energy_eV (negative is downhill)": {"r²SCAN": 6.51, "r²SCAN+rVV10": 6.37, "PBEsol": 4.74, "RPBE": 5.97}, "methods_on_its_sign": "they agree", "starting_places_with_no_like_atom_within_1_Å": "2 Si", "the_furthest_moves_of_over_1_Å": ["Si from 2.19 -2.32 -5.55 to 4.89 -5.01 -8.00", "Si from -0.09 -0.03 -0.01 to 0.77 -0.99 -4.29", "Si from 0.79 -0.92 -4.31 to 2.20 -2.32 -5.56", "Si from 1.47 -1.60 -0.71 to 0.29 -0.80 -1.35"]}, "starting_structure": {"about": "36 atoms at and beneath the first contact, relaxed in r²SCAN. All places are in Cartesian Å, with x and y from the aim, and z from the host's top. The line of flight crosses x = y = 0 at z = -0.01.", "cell": [[10.872, 10.872, 0.0], [-10.872, 10.872, 0.0], [0.0, 0.0, 25.9]], "r²SCAN_gap_on_these_k-points_eV": 0.43, "atoms": ["Si 4.44 0.87 0.00", "Si -1.00 -4.56 0.00", "Si -1.00 6.31 0.00", "Si -6.43 0.87 0.00", "Si -0.09 -0.03 -0.01", "Si -3.97 3.84 -0.70", "Si 1.47 -1.60 -0.71", "Si 2.88 2.43 -0.71", "Si -2.56 -3.00 -0.71", "Si 0.66 -3.66 -1.43", "Si -4.78 1.78 -1.43", "Si 6.10 1.78 -1.43", "Si 3.53 -0.79 -1.44", "Si -1.91 4.65 -1.43", "Si -1.91 -6.22 -1.43", "Si 0.82 1.62 -1.45", "Si -1.75 -0.95 -1.45", "Si 3.69 4.49 -1.45", "Si -4.62 -3.81 -1.45", "Si -0.55 3.14 -2.67", "Si -3.26 0.42 -2.67", "Si 4.89 -2.30 -2.68", "Si 2.17 -5.02 -2.67", "Si 2.18 0.41 -2.98", "Si -0.54 -2.30 -2.98", "Si 4.90 3.13 -2.98", "Si -3.26 -5.02 -2.98", "Si -1.93 1.80 -4.08", "Si 0.84 4.47 -4.08", "Si -4.60 -0.96 -4.08", "Si 3.51 -3.64 -4.08", "Si 0.79 -0.92 -4.31", "Si 3.55 1.75 -4.31", "Si -1.88 -3.68 -4.31", "Si -0.60 0.47 -5.55", "Si 2.19 -2.32 -5.55"]}, "run_times": ["r²SCAN relaxation in VASP (176 atoms): 1,310 s on 32 vCPUs (Intel Xeon).", "single points of a free atom or molecule in VASP, in several spin states (r²SCAN) (1 atoms): 32 s on 16 vCPUs (AMD EPYC).", "a leg of a r²SCAN trajectory in VASP, 8 runs (177 atoms): 1,054 to 8,361 s each on 32 vCPUs (AMD EPYC, Intel Xeon).", "r²SCAN relaxation in VASP, after an impact, 2 runs (176 atoms): 3,169 to 5,545 s each on 32 vCPUs (AMD EPYC).", "single points in VASP (r²SCAN, r²SCAN+rVV10, PBEsol, RPBE), 3 runs (176 to 177 atoms): 286 to 653 s each on 32 vCPUs (AMD EPYC).", "single points of a free atom or molecule in VASP, in several spin states (r²SCAN, r²SCAN+rVV10, PBEsol, RPBE) (1 atoms): 54 s on 16 vCPUs (AMD EPYC).", "single point in VASP (r²SCAN), 2 runs (176 atoms): 540 to 683 s each on 32 vCPUs (AMD EPYC, Intel Xeon).", "r²SCAN single point in VASP, with Bader's charges by critic2 (176 atoms): 283 s on 32 vCPUs (AMD EPYC)."]}